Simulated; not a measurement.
{"reaction": "MoH3F3 + AlH3 → MoH4F2 + AlH2F", "what": "Exchange of ligands in the gas: F on Mo changes places with H on the Al of AlH3.", "about": "One reaction of two uncharged molecules in the gas. The first is a precursor for atomic layer or chemical vapour deposition, a fragment of one or the product of its earlier exchanges, and the other a co-reactant, etchant, by-product or radical that it may meet. Such reactions run where doses overlap, and are only analogues of those on a surface. The reaction was listed by rule, so the same pair may react faster in another way, and its molecules may never have been made. Each is taken as a monomer, though some, such as BH3 and many of Al's, dimerise. Formulas show which atoms are joined, and no multiple bonds.", "method": {"program": "PySCF 2.15.1, in Gaussian basis sets with density fitting. Elements beyond Kr have scalar-relativistic core potentials, and lighter ones no relativity.", "search": "The learned potential OrbMol-v2 searched each molecule's shapes, conformers and spins. It sought the path from random guesses with the bonds half made, and by drawing the free molecules together, and followed each saddle down on both sides. Isomers of one complex are taken to interconvert freely.", "structures": "The lowest few forms of each molecule and the lowest path's saddles were relaxed in ωB97X-D3(BJ), in def2-TZVP with def2-SVP on C and H. So were that path's intermediates, and the reactants' complex and the deepest one where the potential binds them by over 34 kJ/mol, in one whole spin. That functional also gave the harmonic vibrations (by finite differences), the dipoles, the Mayer bond orders and the Hirshfeld charges, whose free atoms are spherical, spin-restricted Hartree–Fock ones."}, "no_result": "No minimum was found in which MoH3F3 stays as it's written. In ωB97X-D3(BJ) the lowest of its 3 starts relaxed to a form in which a new H–H bond has formed. So no path was sought.", "run_times": ["search over shapes, conformers and spins, with the learned potential OrbMol-v2, 4 runs (4 to 7 atoms): 10 to 23 s each on 4 vCPUs (AMD EPYC, Intel Xeon).", "ωB97X-D3(BJ) relaxations and vibrations, and single points in four functionals, in PySCF (7 atoms): 337 s on 8 vCPUs (AMD EPYC).", "ωB97X-D3(BJ) relaxations and vibrations, and single points in four functionals, in PySCF, 3 runs (4 to 7 atoms): 15 to 192 s each on 4 vCPUs (AMD EPYC)."]}